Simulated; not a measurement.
{"formula": "Mn17S18", "space_group": "R-3m", "property": "Bader charges", "method": {"name": "r²SCAN, with Bader's analysis of the density", "program": "our DFT code", "known_error": "In our tests on over 100 crystals, our DFT code's and VASP's mean charges of an element differed by 0.01 e in the median, and by about 0.3 e at most, in perchlorates, where our DFT code's match a calculation with all the electrons."}, "notes": ["Sites are numbered by element in the order of the structure's list, and are given only where an element's atoms differ by 0.05 e or more.", "A Bader charge is not an oxidation state: in a salt it's usually smaller, and in an alloy it also counts how the atoms share the space.", "Our own script averages the atoms' charges, and gives any maximum of the density on a bond between two like atoms of a non-metal or metalloid to those atoms.", "Electrons between the atoms, as in an electride, count as an atom's unless the density has a maximum there.", "The remaining notes are on the crystal's structure and ground state.", "Without a U, r²SCAN can turn an insulating sulfide or selenide with moments into a metal, as r²SCAN did GaV₄S₈ in our tests, though most such metals had no gap in HSE06 either.", "r²SCAN can give a metal moments that are too large, or that the real one lacks, and can choose the wrong order.", "r²SCAN's large moments on Mn made several metals' volumes over 5% too large in our tests."], "values": {"mean_charges_e": {"Mn": 1.26, "S": -1.19}, "charges_of_unlike_sites_e": {"S1": -1.21, "S2": -1.14, "S3": -1.21}, "mean_basin_volumes_Å3": {"Mn": 10.8, "S": 23.1}}, "structure": {"cell": {"a": 10.772, "c": 17.942}, "sites": [["Mn", "3a", 0, 0, 0], ["Mn", "6c", 0, 0, 0.1708], ["Mn", "6c", 0, 0, 0.3441], ["Mn", "18f", 0.3283, 0, 0], ["Mn", "18g", 0.3269, 0, 0.5], ["S", "18h", 0.1115, 0.8885, 0.252], ["S", "18h", 0.1142, 0.8858, 0.5863], ["S", "18h", 0.1101, 0.8899, 0.9148]], "relaxed_in": "r²SCAN", "starting_structure": "a guess, made by putting other elements into another crystal's structure, and relaxing or resizing it with learned potentials"}, "ground_state": {"method": "r²SCAN", "program": "our DFT code", "energy_above_hull_meV_per_atom": 41, "magnetic_order": "ferrimagnetic"}, "notes_on_the_results": {"notes": ["The remaining notes are on the crystal's structure and ground state.", "The ground state's Fermi level lies about 0.4 eV below a gap of about 0.9 eV, with 2 holes between them for every 35 atoms."]}, "run_times": {"this_property": ["Our DFT code, r²SCAN single point with Bader charges (35 atoms, 400 k-points, spin-polarised): 3.2 min on 16 vCPUs (AMD EPYC)."]}}